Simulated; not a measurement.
{"title": "C dissolved in VSi₂, between its sites and at its vacancies", "series": ["C in silicides, at vacancies", "C in silicides, between the sites", "Light impurities in VSi₂, at Si vacancies", "Light impurities in VSi₂, at V vacancies", "Light impurities in VSi₂, between the sites"], "method": "Plane-wave PAW DFT in VASP 6.6.1, in a neutral periodic cell of the ideal crystal, of fixed size, with no spin–orbit coupling. The supercells have no spin, though PBEsol tested the guest's main structures for a moment. The learned potentials PET-MAD-S 1.6 and PET-OMat-S 1.0 proposed structures and shaped the optimiser's steps, and give none of the values. r²SCAN relaxed them with quicker settings: a coarse 2×2×2 k-mesh, a smearing of 0.2 eV, a cutoff of 400 eV, and softer PAW datasets, some with fewer semicore shells. Those also gave the guest's force constants, by central differences with the host held still. Its final energies are single points at 500 eV, with the recommended or harder datasets, on a 5×4×4 mesh in the coarse mesh's density (Harris's energy), extrapolated from a smearing of 0.1 eV to none. For those each structure was given any symmetry that it had within 0.1 Å, and stretched to those datasets' lattice, which was relaxed at 800 eV. r²SCAN+rVV10, PBEsol and RPBE gave single points at those structures on the coarse mesh, stretched to each one's own lattice (for r²SCAN+rVV10 only to first order, by the pressure), and take r²SCAN's correction for the mesh and its force constants. Each relaxed its own gases and elements.", "search": "Each potential relaxed the guest from starts all over the crystal and within 2.8 Å of each vacancy, and shook the lowest forms. Forms with a neighbour of another element in the vacancy, and the guest at that neighbour's site, were also sought. r²SCAN screened the unlike low ones by single points, and relaxed the likeliest. A lower form can be missed, and the guest meets no other defect or guest. Twenty random cases were searched again, harder and from another seed but with the same potentials. They gave no lower interstitial, and one trap that was 0.04 eV lower. ", "definitions": "A solution energy is that of putting one guest atom in the crystal, in the lowest form found, and is positive where that costs energy. It's static unless it has the zero-point energies, of the guest and the gas alone. At a vacancy the guest may take the empty site or lie beside it, and the removed atom joins its own pure element (diamond-cubic Si; body-centred cubic V), so those energies are lower in a crystal that is poor in that element, and the sites are not for one equilibrium. A binding energy is that gained when an interstitial guest meets a vacancy that is already there. A solubility is the guests per host atom in equilibrium with 1 bar of each named gas, for an ideal gas and guests that don't meet. Above about −2 it only says how far the guest's activity must fall for the solution to be dilute, and any compound that the guest forms with the host would cap it. Values at a temperature count the guest's own harmonic vibrations and its equivalent places, but not the host's vibrations, expansion, melting or changes of phase, which can be worth a decade or two. A relaxation volume is the defect's swelling of the crystal at a fixed shape: the rise in the cell's pressure times its volume, over the bulk modulus for an even scaling of the perfect crystal. A free crystal's can differ much where the crystal is anisotropic or its atoms shift under pressure, and a small one even in sign. The strain energy is roughly what the even swelling would release, and hasn't been taken off.", "known_errors": "We found no sound measurement for this sort of guest and host, so these values are unchecked. In tests, a still finer mesh moved solution and binding energies by up to 0.07 eV (6%) in eight cases, harder datasets at 600 eV by up to 0.04 eV (1%) in six, and a self-consistent density moved five solution energies by up to 0.03 eV (1%). Seventeen metals' vacancies were within 3% of a second program's. The fine mesh's own correction can be 0.6 eV (20 to 60%), so the other methods, which borrow it, aren't wholly independent. The cell's size wasn't tested. Relaxation volumes come from the coarse mesh, and were up to 12% off for five interstitials, and probably about 20% for copper's vacancy, though one doubtful test gave 50%.", "host": {"name": "VSi₂", "structure": "CrSi₂ type", "space_group": "P6_222 (180)", "r²SCAN lattice constants, Å": [4.532, 4.532, 6.327], "r²SCAN bulk modulus, under a uniform stretch with no relaxation, GPa": 189, "supercell": "162 sites, about 13 Å or more from their images", "formation energy, eV per atom": {"r²SCAN": -0.46, "r²SCAN+rVV10": -0.49, "PBEsol": -0.59, "RPBE": -0.45}, "r²SCAN mean Bader charges, e": {"V": 0.86, "Si": -0.43}}, "forms": {"as an interstitial": {"solution energy, eV": {"from diamond": {"static": {"r²SCAN": 2.74, "r²SCAN+rVV10": 2.75, "PBEsol": 2.74, "RPBE": 2.73}}, "from CH₄, leaving H₂": {"static": {"r²SCAN": 4.08, "r²SCAN+rVV10": 3.97, "PBEsol": 4.03, "RPBE": 4.18}, "with zero-point energies": {"r²SCAN": 3.52, "r²SCAN+rVV10": 3.4, "PBEsol": 3.48, "RPBE": 3.63}}}, "agreement": "r²SCAN, r²SCAN+rVV10, PBEsol and RPBE put the static solution energy from diamond from 2.73 to 2.75 eV, a spread of 1% of r²SCAN's value.", "log₁₀ of the solubility in this form": {"under CH₄ and H₂": {"100 °C": {"r²SCAN": -44.9, "r²SCAN+rVV10": -43.3, "PBEsol": -44.4, "RPBE": -46.4}, "400 °C": {"r²SCAN": -22.7, "r²SCAN+rVV10": -21.9, "PBEsol": -22.5, "RPBE": -23.6}, "800 °C": {"r²SCAN": -12.2, "r²SCAN+rVV10": -11.7, "PBEsol": -12.1, "RPBE": -12.8}}}, "r²SCAN's lowest form": {"form": "The guest lies 1.66 Å from the nearest site, which is one of Si.", "guest's nearest atoms' distances, Å": {"Si": [1.93, 1.93, 1.93, 1.93], "V": [2.47, 2.47, 2.47, 2.47]}, "guest's Bader charge, e": -2.65, "guest's Bader volume, Å³": 13.0, "quanta of the guest's vibrations, meV": [54, 69, 78], "relaxation volume, Å³": 4.8, "strain energy of the fixed cell, eV": 0.01, "atoms around the guest (x y z from it, Å)": "Si 1.35 0.65 -1.22; Si -0.11 1.50 1.22; Si 0.11 -1.50 1.22; Si -1.35 -0.65 -1.22; V 2.24 -0.04 1.05; V -2.24 0.04 1.05; V -1.15 1.92 -1.05; V 1.15 -1.92 -1.05; Si -1.14 0.62 3.20; Si -1.11 0.67 -3.20; Si 1.14 -0.62 3.20; Si 1.11 -0.67 -3.20"}}, "at the Si vacancy": {"lone vacancy's formation energy, eV": {"r²SCAN": 2.22, "r²SCAN+rVV10": 2.34, "PBEsol": 2.53, "RPBE": 2.09}, "solution energy, with the making of the vacancy, eV": {"from diamond": {"static": {"r²SCAN": 3.22, "r²SCAN+rVV10": 3.25, "PBEsol": 3.33, "RPBE": 3.12}}, "from CH₄, leaving H₂": {"static": {"r²SCAN": 4.57, "r²SCAN+rVV10": 4.47, "PBEsol": 4.62, "RPBE": 4.56}, "with zero-point energies": {"r²SCAN": 3.94, "r²SCAN+rVV10": 3.85, "PBEsol": 4.01, "RPBE": 3.96}}}, "binding energy, eV": {"static": {"r²SCAN": 1.74, "r²SCAN+rVV10": 1.84, "PBEsol": 1.94, "RPBE": 1.7}, "with zero-point energies": {"r²SCAN": 1.8, "r²SCAN+rVV10": 1.9, "PBEsol": 2.0, "RPBE": 1.76}}, "agreement": "r²SCAN, r²SCAN+rVV10, PBEsol and RPBE put the static binding energy from 1.70 to 1.94 eV, a spread of 14% of r²SCAN's value.", "log₁₀ of the vacancies per host atom that would trap half of the guests": {"100 °C": {"r²SCAN": -25.3, "r²SCAN+rVV10": -26.6, "PBEsol": -28.1, "RPBE": -24.8}, "400 °C": {"r²SCAN": -14.7, "r²SCAN+rVV10": -15.5, "PBEsol": -16.3, "RPBE": -14.4}, "800 °C": {"r²SCAN": -9.8, "r²SCAN+rVV10": -10.3, "PBEsol": -10.8, "RPBE": -9.7}}, "in r²SCAN": {"form": "The guest is on a site of Si, 0.12 Å from its centre.", "guest's nearest atoms' distances, Å": {"Si": [2.3, 2.33, 2.33, 2.72, 2.72], "V": [2.4, 2.4, 2.5, 2.5, 2.69]}, "guest's Bader charge, e": -1.32, "guest's Bader volume, Å³": 11.9, "quanta of the guest's vibrations, meV": [21, 28, 33], "relaxation volume, Å³": -7.1, "strain energy of the fixed cell, eV": 0.01, "atoms around the guest (x y z from it, Å)": "Si -2.00 -1.15 0.00; Si -0.95 0.67 2.02; Si 0.10 -1.16 -2.02; V 1.22 -0.56 1.99; V 0.13 1.34 -1.99; V -2.09 1.38 -0.02; V 0.15 -2.50 0.02; V 2.33 1.35 0.00; Si 0.16 2.72 0.03; Si 2.43 -1.22 -0.03; Si -2.13 0.06 -2.13; Si -1.01 -1.88 2.13; Si 2.44 0.06 -2.11; Si 1.27 2.08 2.11"}}, "at the V vacancy": {"lone vacancy's formation energy, eV": {"r²SCAN": 3.3, "r²SCAN+rVV10": 3.36, "PBEsol": 3.22, "RPBE": 3.01}, "solution energy, with the making of the vacancy, eV": {"from diamond": {"static": {"r²SCAN": 5.12, "r²SCAN+rVV10": 5.21, "PBEsol": 5.2, "RPBE": 4.91}}, "from CH₄, leaving H₂": {"static": {"r²SCAN": 6.47, "r²SCAN+rVV10": 6.43, "PBEsol": 6.49, "RPBE": 6.36}, "with zero-point energies": {"r²SCAN": 5.91, "r²SCAN+rVV10": 5.87, "PBEsol": 5.95, "RPBE": 5.82}}}, "binding energy, eV": {"static": {"r²SCAN": 0.91, "r²SCAN+rVV10": 0.9, "PBEsol": 0.76, "RPBE": 0.82}, "with zero-point energies": {"r²SCAN": 0.9, "r²SCAN+rVV10": 0.89, "PBEsol": 0.76, "RPBE": 0.82}}, "agreement": "r²SCAN, r²SCAN+rVV10, PBEsol and RPBE put the static binding energy from 0.76 to 0.91 eV, a spread of 16% of r²SCAN's value.", "log₁₀ of the vacancies per host atom that would trap half of the guests": {"100 °C": {"r²SCAN": -13.3, "r²SCAN+rVV10": -13.1, "PBEsol": -11.3, "RPBE": -12.1}, "400 °C": {"r²SCAN": -7.8, "r²SCAN+rVV10": -7.7, "PBEsol": -6.7, "RPBE": -7.1}, "800 °C": {"r²SCAN": -5.3, "r²SCAN+rVV10": -5.2, "PBEsol": -4.6, "RPBE": -4.9}}, "in r²SCAN": {"form": "The guest lies 1.6 Å from the nearest site, which is one of Si. Site with no atom of its own within 0.7 Å: V (2.5 Å from the guest).", "guest's nearest atoms' distances, Å": {"Si": [1.9, 1.91, 1.93, 1.93], "V": [2.44]}, "guest's Bader charge, e": -2.68, "guest's Bader volume, Å³": 13.9, "quanta of the guest's vibrations, meV": [59, 74, 81], "relaxation volume, Å³": 3.3, "strain energy of the fixed cell, eV": 0.0, "atoms around the guest (x y z from it, Å)": "Si 1.32 0.63 -1.21; Si -0.21 1.46 1.22; Si 0.03 -1.48 1.23; Si -1.43 -0.66 -1.11; V 2.20 -0.06 1.07; V 1.12 -1.95 -1.04; V -1.20 1.92 -1.05; Si -1.15 0.63 -3.17; Si 1.06 -0.70 -3.19; Si 1.08 -0.65 3.22; Si -1.30 0.60 3.18"}}}, "run_times": ["a perfect crystal, relaxed in r²SCAN in VASP, 5 runs (1 to 9 atoms): 64 to 695 s each on 32 vCPUs (AMD EPYC, Intel Xeon).", "a perfect crystal, relaxed in PBEsol in VASP, 4 runs (1 to 9 atoms): 35 to 189 s each on 32 vCPUs (AMD EPYC, Intel Xeon).", "a perfect crystal, relaxed in RPBE in VASP, 4 runs (1 to 9 atoms): 33 to 356 s each on 32 vCPUs (AMD EPYC, Intel Xeon).", "a perfect crystal, relaxed in r²SCAN+rVV10 in VASP, 4 runs (1 to 9 atoms): 68 to 387 s each on 32 vCPUs (AMD EPYC).", "a reference gas, relaxed in r²SCAN in VASP, with its vibrations, 2 runs (2 to 5 atoms): 197 to 443 s each on 16 vCPUs (AMD EPYC).", "a reference gas, relaxed in PBEsol in VASP, with its vibrations, 2 runs (2 to 5 atoms): 195 to 223 s each on 16 vCPUs (AMD EPYC).", "a reference gas, relaxed in RPBE in VASP, with its vibrations, 2 runs (2 to 5 atoms): 90 to 269 s each on 16 vCPUs (AMD EPYC, Intel Xeon).", "a reference gas, relaxed in r²SCAN+rVV10 in VASP, with its vibrations, 2 runs (2 to 5 atoms): 550 to 2,214 s each on 16 vCPUs (AMD EPYC).", "single points in r²SCAN and r²SCAN+rVV10 in VASP, with Bader charges by critic2, and r²SCAN's levels on the fine mesh, 12 runs (161 to 163 atoms): 5,026 to 16,506 s each on 32 vCPUs (AMD EPYC, Intel Xeon).", "a PBEsol single point in VASP, on the coarse mesh, 12 runs (161 to 163 atoms): 1,274 to 2,122 s each on 16 vCPUs (AMD EPYC, Intel Xeon).", "a RPBE single point in VASP, on the coarse mesh, 12 runs (161 to 163 atoms): 1,249 to 2,027 s each on 16 vCPUs (AMD EPYC, Intel Xeon).", "a search for forms and paths with the learned potential PET-MAD-S 1.6, which only proposes structures (163 atoms): 4,241 s on 8 vCPUs (AMD EPYC).", "a search for forms and paths with the learned potential PET-OMat-S 1.0, which only proposes structures (163 atoms): 957 s on 8 vCPUs (AMD EPYC).", "the choice of the next runs, with any further paths from the learned potential PET-MAD-S 1.6, 16 runs: 2 to 552 s each on 4 vCPUs (AMD EPYC, Intel Xeon).", "a r²SCAN single point in VASP, to screen a proposed structure, 74 runs (161 to 163 atoms): 926 to 2,659 s each on 16 vCPUs (AMD EPYC, Intel Xeon).", "a r²SCAN relaxation in VASP, with the guest's force constants, 11 runs (162 to 163 atoms): 2,436 to 10,467 s each on 32 vCPUs (AMD EPYC, Intel Xeon).", "a r²SCAN search for a saddle in VASP, with the guest's force constants and a descent to its ends, 10 runs (163 atoms): 2,418 to 15,516 s each on 32 vCPUs (AMD EPYC, Intel Xeon).", "PBEsol single points in VASP, with and without spin, 4 runs (162 to 163 atoms): 3,346 to 4,416 s each on 16 vCPUs (AMD EPYC).", "a search for single sites' forms with the learned potential PET-MAD-S 1.6, which only proposes structures, 2 runs (161 atoms): 650 to 816 s each on 4 vCPUs (AMD EPYC).", "a search for single sites' forms with the learned potential PET-OMat-S 1.0, which only proposes structures, 2 runs (161 atoms): 433 to 639 s each on 4 vCPUs (AMD EPYC).", "a r²SCAN relaxation in VASP, 2 runs (161 atoms): 1,402 to 1,714 s each on 32 vCPUs (AMD EPYC, Intel Xeon).", "a search for the guest's forms at a vacancy with the learned potential PET-MAD-S 1.6, which only proposes structures, 4 runs (162 atoms): 218 to 1,004 s each on 8 vCPUs (AMD EPYC).", "a search for the guest's forms at a vacancy with the learned potential PET-OMat-S 1.0, which only proposes structures, 2 runs (162 atoms): 171 to 175 s each on 8 vCPUs (AMD EPYC, Intel Xeon)."]}